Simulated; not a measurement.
{"formula": "Y2Al3Sn", "space_group": "Pmm2", "property": "Bader charges", "method": {"name": "r²SCAN, with Bader's analysis of the density", "program": "our DFT code", "known_error": "In our tests on over 100 crystals, our DFT code's and VASP's mean charges of an element differed by 0.01 e in the median, and by about 0.3 e at most, in perchlorates, where our DFT code's match a calculation with all the electrons."}, "notes": ["Sites are numbered by element in the order of the structure's list, and are given only where an element's atoms differ by 0.05 e or more.", "A Bader charge is not an oxidation state: in a salt it's usually smaller, and in an alloy it also counts how the atoms share the space.", "Our own script averages the atoms' charges, and gives any maximum of the density on a bond between two like atoms of a non-metal or metalloid to those atoms.", "Electrons between the atoms, as in an electride, count as an atom's unless the density has a maximum there.", "The values leave out spin–orbit coupling."], "values": {"mean_charges_e": {"Y": 1.54, "Al": -0.28, "Sn": -2.25}, "charges_of_unlike_sites_e": {"Al1": 0.23, "Al2": -0.13, "Al3": -0.93}, "mean_basin_volumes_Å3": {"Y": 17.6, "Al": 21.7, "Sn": 37.4}}, "structure": {"cell": {"a": 4.067, "b": 4.415, "c": 7.671}, "sites": [["Y", "1a", 0, 0, 0], ["Y", "1b", 0, 0.5, 0.4882], ["Al", "1c", 0.5, 0, 0.3235], ["Al", "1c", 0.5, 0, 0.6487], ["Al", "1d", 0.5, 0.5, 0.1707], ["Sn", "1d", 0.5, 0.5, 0.8301]], "relaxed_in": "r²SCAN", "starting_structure": "a guess, made by putting other elements into another crystal's structure, and relaxing or resizing it with learned potentials"}, "ground_state": {"method": "r²SCAN", "program": "our DFT code", "energy_above_hull_meV_per_atom": 79, "magnetic_order": "none"}, "run_times": {"this_property": ["Our DFT code, r²SCAN single point with Bader charges (6 atoms, 640 k-points): 40 s on 4 vCPUs (Intel Xeon)."]}}